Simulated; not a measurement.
{"material": "amorphous As₁₆Sb₈Se₇₆", "family": "chalcogenide glasses", "design": {"Ge": 0, "As": 16, "Sb": 8, "Si": 0, "Ga": 0, "chalcogens": {"Se": 100}}, "nominal_atomic_percent": {"As": 16, "Sb": 8, "Se": 76.0}, "method": "One small cell of this glass. Two learned potentials were used, both NEPs fitted to r²SCAN-D3. The second is the first, fitted further with 1,739 structures of Sb with S, Se or Te. The second quenched this cell from the melt, at the density of its own larger glasses. The first's quench, which is also among the runs, only gave the glass's own record its density. r²SCAN-D3 in the DFT code relaxed the atoms without spin, with the volume held, and HSE06 was run on the result. A gap lies between a cell's highest filled and lowest empty levels at Γ. The gap without tail states leaves about four orbitals per hundred atoms out of each band. The formation energy is from the elements' crystals, with no correction. The quench is many orders of magnitude faster than any real melt's, and the glass has no hydrogen or pores, so a deposited film may be denser or lighter. This composition may crystallise or unmix when it is really melted. The potentials' structures are approximate, which can leave the gaps a little too narrow, and the second's haven't been compared with measurements. No glass with Sb and without Ge was compared with measurements.", "check_against_measurements": "None of these values has been checked against measurements.", "atoms_in_the_cell": {"As": 12, "Sb": 6, "Se": 59}, "shows_crystalline_order": false, "formation_energy_ev_per_atom": -0.029, "r2scan_gap_ev": null, "r2scan_gap_without_tail_states_ev": 1.793, "hse06_gap_ev": null, "hse06_gap_without_tail_states_ev": 2.347, "relaxation": {"converged": true, "largest_force_left_ev_per_angstrom": 0.043}, "structure_from_the_learned_potential": {"cubic_cell_side_angstrom": 13.334, "positions_angstrom": {"As": [[2.875, 2.783, 1.595], [11.563, 8.561, 3.386], [12.283, 11.757, 5.321], [3.457, 2.001, 5.864], [8.898, 3.685, 2.876], [9.86, 8.489, 10.877], [3.078, 11.234, 9.924], [13.179, 12.45, 1.856], [8.592, 5.267, 6.054], [2.455, 6.515, 1.158], [9.844, 1.112, 10.724], [9.944, 4.471, 9.419]], "Sb": [[9.385, 6.286, 0.362], [1.915, 9.888, 12.962], [0.937, 4.635, 11.923], [5.251, 0.611, 12.677], [12.409, 7.359, 8.688], [8.75, 12.005, 4.462]], "Se": [[4.955, 1.61, 1.706], [3.957, 0.589, 7.784], [10.464, 13.154, 6.014], [2.447, 2.58, 12.581], [4.887, 7.998, 9.292], [9.359, 2.329, 0.901], [7.258, 0.852, 4.062], [10.983, 10.086, 0.241], [5.151, 11.591, 3.143], [0.24, 0.225, 10.418], [2.811, 6.438, 12.099], [9.63, 2.22, 8.594], [7.245, 10.602, 13.254], [0.03, 11.482, 7.483], [10.424, 12.254, 9.938], [6.599, 2.645, 11.691], [1.224, 6.774, 5.898], [7.054, 2.048, 6.068], [5.885, 7.696, 4.895], [7.529, 12.914, 0.211], [4.062, 9.84, 8.133], [10.028, 8.413, 8.48], [1.106, 9.987, 10.479], [8.224, 11.421, 9.868], [1.676, 12.406, 0.296], [7.936, 5.416, 8.345], [4.154, 9.62, 2.377], [0.357, 5.348, 1.019], [7.369, 10.854, 6.381], [3.898, 11.88, 5.134], [11.421, 6.367, 4.495], [4.238, 10.52, 11.914], [1.427, 3.056, 6.631], [11.794, 4.933, 7.964], [11.089, 9.648, 5.49], [7.48, 5.264, 1.778], [8.095, 6.913, 11.483], [10.378, 3.963, 12.894], [7.285, 12.516, 8.03], [8.17, 7.617, 5.38], [4.039, 4.881, 1.927], [12.129, 1.875, 11.26], [0.646, 8.956, 3.078], [3.457, 2.034, 9.583], [5.872, 8.058, 2.557], [8.921, 9.739, 1.363], [1.575, 9.012, 5.226], [13.279, 0.424, 8.106], [3.399, 6.183, 6.581], [2.402, 0.255, 4.539], [12.573, 1.913, 4.059], [0.72, 3.706, 4.511], [6.502, 4.216, 5.343], [3.205, 6.395, 8.91], [13.021, 1.542, 1.808], [11.856, 7.171, 11.254], [5.408, 3.359, 9.784], [11.274, 12.393, 0.347], [11.067, 4.905, 2.698]]}}, "structure_relaxed_by_dft": {"cubic_cell_side_angstrom": 13.334, "positions_angstrom": {"As": [[3.353, 2.627, 1.871], [11.658, 8.468, 3.32], [12.061, 11.505, 5.55], [2.641, 2.011, 5.753], [9.427, 4.003, 2.725], [9.608, 8.798, 10.736], [3.239, 11.139, 10.094], [0.219, 12.582, 1.781], [8.158, 5.34, 5.894], [2.817, 6.673, 1.493], [10.216, 1.25, 10.73], [9.218, 4.44, 9.402]], "Sb": [[9.87, 6.584, 0.112], [2.367, 9.904, 13.141], [2.039, 4.937, 11.957], [5.509, 0.661, 13.196], [11.725, 7.359, 8.345], [8.647, 12.143, 4.517]], "Se": [[5.656, 2.875, 1.175], [3.798, 1.055, 7.699], [10.314, 13.016, 6.279], [2.168, 2.579, 13.079], [5.086, 7.97, 8.934], [9.692, 2.692, 0.721], [7.508, 1.015, 3.728], [11.318, 10.263, 0.035], [5.27, 12.018, 3.054], [0.264, 13.029, 10.445], [4.139, 6.11, 12.899], [9.275, 2.138, 8.696], [7.658, 10.788, 0.037], [12.856, 10.71, 7.669], [10.38, 12.305, 9.926], [6.481, 1.692, 10.986], [1.24, 6.034, 6.075], [6.829, 2.169, 5.702], [5.426, 7.303, 4.361], [7.95, 13.16, 0.339], [4.065, 9.907, 8.168], [9.395, 8.486, 8.348], [1.335, 9.799, 10.732], [8.09, 11.77, 9.934], [2.132, 12.506, 0.327], [7.275, 5.037, 8.091], [4.24, 9.977, 2.33], [0.707, 6.384, 0.334], [7.024, 11.181, 6.343], [4.235, 12.197, 5.159], [11.402, 6.387, 4.45], [4.613, 10.319, 11.941], [0.551, 2.39, 6.859], [11.117, 4.884, 7.98], [10.735, 9.477, 5.309], [8.081, 5.759, 1.776], [8.014, 7.248, 11.744], [10.82, 4.219, 12.665], [7.031, 12.751, 8.09], [7.347, 7.646, 5.633], [2.974, 4.735, 2.948], [12.582, 1.806, 10.41], [0.751, 8.785, 3.437], [3.08, 2.102, 9.676], [5.899, 8.325, 2.268], [9.379, 9.979, 1.378], [1.237, 8.36, 5.677], [0.963, 12.466, 8.248], [3.434, 5.477, 6.707], [2.091, 13.145, 4.824], [11.843, 1.453, 3.746], [12.756, 3.221, 4.982], [6.303, 4.262, 4.743], [3.477, 6.281, 8.94], [13.308, 1.641, 1.869], [11.697, 7.52, 10.963], [4.954, 3.35, 10.346], [11.692, 12.565, 0.228], [11.628, 5.054, 2.513]]}}, "notes_on_the_results": {"why_null": "Values of r2scan_gap_ev and hse06_gap_ev that aren't known to be sound are left out."}, "run_times": ["the first learned potential's quench at 0.5 K/ps in LAMMPS, 4 melts to a run, 4 runs (400 atoms): 4,062 to 4,581 s each on 4 vCPUs (AMD EPYC, Intel Xeon).", "the second learned potential's quench at 0.5 K/ps in LAMMPS, 16 melts to a run: 6,333 s on 16 vCPUs (AMD EPYC).", "the second learned potential's quench of small cells in LAMMPS, 6 cells to a run: 140 s on 8 vCPUs (AMD EPYC).", "r²SCAN-D3 relaxation of the atoms in the DFT code, 6 cells to a run: 491 s on 16 vCPUs (Intel Xeon).", "HSE06 single point, 6 cells to a run: 795 s on 16 vCPUs (Intel Xeon).", "r²SCAN-D3 single point, 6 cells to a run: 90 s on 16 vCPUs (AMD EPYC)."]}